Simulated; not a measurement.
{"material": "P6₃mc MoN(11-20) on Fddd Ag₂SO₄(001)", "family": "metals on semiconductors and insulators", "design": {"substrate": "Ag2SO4", "film": "MoN", "fit": 1}, "method": "One abrupt interface between two stoichiometric slabs in vacuum, at 0 K, with the film strained to the substrate. Indices are on the axes of each space group's standard setting. Each crystal was relaxed beforehand in r²SCAN+rVV10 in VASP. The learned potential PET-MAD ranked its faces and endings, and with D3 chose the arrangement, and but for magnetic metals and some other magnets set the film's thinning and inner displacements and each slab's far face, which DFT holds as they are. r²SCAN+rVV10 in our DFT code (PAW, 480 eV, dipole correction) relaxed up to 6 Å on each side of the interface, and the same atoms of each slab alone, for up to three pairs of endings. The values are those of the pair with the highest work of separation less the cost of its two cuts, which is the potential's less what the bare slabs gain in DFT. Band edges are those of the unstrained bulk crystals in HSE06, plus any spin–orbit shift from r²SCAN in VASP, lined up by the atoms' potentials in each slab's middle, and followed to the interface along any field there.", "check_against_measurements": {"summary": "The barriers were compared with published measurements on 249 pairs, whatever face was measured and with a pair's two barriers related by its measured gap, and were 0.45 eV off for electrons and 0.53 for holes (root mean square), with the largest misses on wide gaps. Their differences between two substrates under one metal beat predicting none, though for electrons only narrowly without the gaps of over 5 eV, but those between two metals on one substrate didn't: they were 0.44 eV off against 0.38, though 70% of those measured at 0.2 eV or more had the right sign. The works were compared with those of 62 pairs, mostly from liquid drops on ceramics or glass and then raised by 28% (the median by which the solid metals' calculated surface energies exceed their liquids' measured surface tensions), and were 0.76 J/m² too high on average, most of all on nitrides, SiC and diamond, and their differences were worse than predicting none (1.04 against 0.54 J/m²). The dipole is unchecked. Where two metals' barriers were calculated to differ by 0.65 eV or more, the measured difference was typically a third of that, so a ranking of metals is the calculation's, and may not hold in real contacts. The 25 electron barriers that were calculated at 0.6 eV or less, with 1.5 eV or more for holes, were 0.5 eV too low on average. About a fifth of the library was added after this comparison: most of its magnets, ordered alloys and semimetals, every crystal of over 24 atoms, and those with Pr, Nd or a noble gas. Eleven electron barriers with those metals, seven of them Cr's, were then 0.77 eV off, or 0.43 without Cr on BN, which was 2.2 eV too low. Three more were stopped unfinished.", "properties": {"electron barrier": {"bar": "missed, with an error in a change of substrate of 0.63 eV, against a bar of 0.40 and 1.31 for predicting no change", "least_change_taken_as_resolved": "0.65 eV"}, "hole barrier": {"bar": "missed, with an error in a change of substrate of 0.80 eV, against a bar of 0.40 and 1.71 for predicting no change", "least_change_taken_as_resolved": "0.8 eV"}}, "failed": {"a barrier's change between two metals on one substrate": "an error of 0.44 eV, against a bar of 0.40 and 0.38 for predicting no change", "work of separation": "an error in a change of 1.04 J/m², against a bar of 0.45 and 0.54 for predicting no change"}}, "known_limit": "Against measurements of liquid metals on crystals with a gap, this method's works of separation did worse than predicting no change. They are those of ideal, clean faces, and can be many times the measured ones, above all on diamond, SiC and nitrides. Our DFT code often warns that a k-mesh, which is shifted off Γ, lacks the crystal's symmetry. For 107 bulk crystals with that warning, the HSE06 gaps were within 0.1 eV of VASP's. Its effect on the slabs is untested.", "warnings": ["Nothing tests how far the two crystals would react in time, or whether this interface could be grown. Other faces, endings or oxygen contents can give very different values."], "caution": "Some of these results are doubtful; see the notes after them.", "substrate": {"formula": "Ag2SO4", "space_group": "Fddd", "lattice_lengths_A": [5.774, 10.155, 12.617], "face": "(001)", "cells_in_the_ending": 1, "outer_planes_before_relaxing": "O₂, Ag₂S at 0.9 Å, O₂ at 1.7 Å", "on_the_relaxed_bare_face": "each element's outermost atom lies at a depth of 0.0 Å for O, 0.8 Å for S and 0.9 Å for Ag", "hse06_gap_eV": 3.16, "r2scan_rvv10_gap_without_spin_orbit_coupling_eV": 1.77, "spin_orbit_coupling_included": true, "bare_ionisation_energy_eV": 7.13, "bare_electron_affinity_eV": 3.97}, "film": {"formula": "MoN", "space_group": "P6_3mc", "lattice_lengths_A": [5.733, 5.733, 5.637], "face": "(11-20)", "cells_in_the_ending": 1, "outer_planes_before_relaxing": "Mo₂N₂, Mo₄N₄ at 1.5 Å, Mo₄N₄ at 3.0 Å (the cut goes through a plane of Mo₄N₄, and leaves it partly filled, with Mo₂N₂)", "on_the_relaxed_bare_face": "each element's outermost atom lies at a depth of 0.0 Å for N and 0.1 Å for Mo", "note": "The lattice lengths are the unstrained crystal's, and the bare levels the strained film's.", "bare_work_function_eV": 4.28}, "fit": "1 cell of MoN(11-20) on 2 of Ag₂SO₄(001), with [0001] along [100], in 58.6 Å² and 164 atoms; the film is strained by +2.4% and +2.3% in the plane and −2.0% along its normal", "values": {"electron_barrier_eV": 0.94, "hole_barrier_eV": 2.22, "work_of_separation_J_per_m2": 1.97, "shortest_distance_across_A": 2.16, "interface_dipole_eV": -0.63}, "standard_errors": {}, "definitions": {"electron_barrier_eV": "The substrate's conduction edge less the Fermi level.", "hole_barrier_eV": "The Fermi level less the substrate's valence edge.", "work_of_separation_J_per_m2": "The energy to part the interface into two relaxed slabs, with the film still strained.", "shortest_distance_across_A": "The shortest distance between an atom of the substrate and one of the film.", "interface_dipole_eV": "How far joining raises the film's levels against the substrate's, from where a common vacuum level puts them."}, "search": ["the learned potential PET-MAD, with D3's dispersion, relaxed 32 placings of 3 pairs of endings, and has a work of separation of 2.03 J/m² for this one", "Ag₂SO₄ ends, before relaxing and in one cell of its face, in O₂, Ag₂S at 0.9 Å, O₂ at 1.7 Å", "MoN ends, before relaxing and in one cell of its face, in Mo₂N₂, Mo₄N₄ at 1.5 Å, Mo₄N₄ at 3.0 Å (the cut goes through a plane of Mo₄N₄, and leaves it partly filled, with Mo₂N₂)"], "other_endings": ["in the same DFT with MoN ending in Mo₄N₄, Mo₄N₄ at 1.4 Å, Mo₄N₄ at 2.9 Å, which ranks 0.10 J/m² behind: electron barrier 0.95 eV, hole barrier 2.21 eV, dipole −0.83 eV and work of separation 1.87 J/m², with a bare work function of 4.09 eV for MoN and Mo–O nearest across (its joined cell's furthest atom, of O, moved 2.20 Å; less sure, for a rearranged joined cell)", "in the same DFT with MoN ending in Mo₄N₄, Mo₄N₄ at 1.5 Å, Mo₄N₄ at 3.0 Å, which ranks 0.21 J/m² behind: electron barrier 0.73 eV, hole barrier 2.43 eV, dipole −0.61 eV and work of separation 1.76 J/m², with a bare work function of 4.09 eV for MoN and Mo–O nearest across (its joined cell's furthest atom, of O, moved 1.17 Å)"], "bonding": "shortest distance across 2.16 Å (N–Ag, the film's atom first); contacts within 1.17 times their covalent radii and 0.7 Å of both atoms' shortest: N–Ag 5.1 per nm² at 2.16–2.32 Å, Mo–O 8.5 per nm² at 2.21–2.47 Å, Mo–Ag 5.1 per nm² at 2.76–3.02 Å", "structure": {"cell_A": [[5.774, 0.0, 0.0], [0.0, 10.155, 0.0], [0.0, 0.0, 46.08]], "symbols": "O O Ag Ag S O O O O Ag Ag S O O O O Ag Ag S O O O O Ag Ag S O O O O Ag Ag S O O O O Ag Ag S O O O O Ag Ag S O O O O Ag Ag S O O O O Ag Ag S O O O O Ag Ag S O O O O Ag Ag S O O O O Ag Ag S O O Mo N N Mo Mo Mo Mo Mo N N N N Mo Mo N N N N Mo Mo Mo Mo Mo Mo N N N N Mo Mo N N N N Mo Mo Mo Mo Mo Mo N N N N Mo Mo N N N N Mo Mo Mo Mo Mo Mo N N N N Mo Mo N N N N Mo Mo Mo Mo Mo Mo N N N N Mo N N Mo", "substrate_atoms": 84, "positions_from_the_learned_potential_A": [[2.29, 1.65, 6.8], [0.59, 3.42, 6.8], [4.4, 4.31, 7.72], [4.27, 0.81, 7.73], [1.44, 2.54, 7.63], [2.32, 3.41, 8.49], [0.58, 1.67, 8.5], [4.92, 4.21, 10.09], [3.74, 0.87, 10.09], [2.84, 3.27, 10.87], [0.04, 1.81, 10.88], [2.89, 0.0, 10.94], [2.04, 0.87, 11.81], [0.84, 4.21, 11.81], [5.17, 1.67, 13.24], [3.49, 3.41, 13.24], [1.44, 4.38, 14.1], [1.44, 0.7, 14.1], [4.33, 2.54, 14.1], [5.17, 3.41, 14.96], [3.49, 1.67, 14.96], [2.04, 4.21, 16.4], [0.84, 0.87, 16.4], [5.77, 3.24, 17.26], [2.89, 1.84, 17.26], [5.77, 0.0, 17.26], [4.93, 0.87, 18.11], [3.73, 4.21, 18.11], [2.1, 1.51, 19.62], [0.68, 3.51, 19.67], [4.21, 4.44, 20.47], [4.3, 0.71, 20.43], [1.4, 2.5, 20.47], [2.4, 3.21, 21.33], [0.42, 1.79, 21.35], [4.61, 5.31, 22.98], [4.22, 0.31, 23.01], [3.21, 2.52, 23.33], [0.75, 1.05, 23.46], [3.55, 9.46, 23.86], [3.33, 9.99, 25.28], [0.33, 3.84, 24.12], [5.18, 6.73, 6.8], [3.48, 8.5, 6.8], [1.52, 9.39, 7.72], [1.38, 5.89, 7.73], [4.33, 7.62, 7.63], [5.21, 8.48, 8.49], [3.46, 6.75, 8.5], [2.03, 9.29, 10.09], [0.85, 5.94, 10.09], [5.73, 8.35, 10.87], [2.93, 6.89, 10.88], [5.77, 5.08, 10.94], [4.93, 5.95, 11.81], [3.73, 9.29, 11.81], [2.29, 6.75, 13.24], [0.6, 8.48, 13.24], [4.33, 9.46, 14.1], [4.33, 5.78, 14.1], [1.44, 7.62, 14.1], [2.29, 8.48, 14.96], [0.6, 6.75, 14.96], [4.93, 9.29, 16.4], [3.73, 5.95, 16.4], [2.89, 8.31, 17.26], [5.77, 6.92, 17.26], [2.89, 5.08, 17.26], [2.04, 5.95, 18.11], [0.84, 9.29, 18.11], [5.03, 6.58, 19.63], [3.76, 8.66, 19.51], [1.59, 9.19, 20.45], [1.48, 5.96, 20.43], [4.39, 7.67, 20.44], [5.41, 8.34, 21.26], [3.33, 7.1, 21.3], [2.21, 9.16, 23.3], [1.21, 5.76, 22.93], [0.82, 8.37, 24.97], [2.93, 6.5, 24.29], [0.08, 5.29, 23.71], [0.03, 6.07, 25.03], [4.39, 8.26, 23.97], [4.71, 2.85, 39.17], [3.26, 4.54, 39.28], [0.36, 1.46, 39.27], [1.83, 3.15, 39.17], [4.74, 0.59, 37.88], [1.61, 0.45, 37.89], [1.86, 5.42, 37.9], [4.52, 5.54, 37.89], [3.11, 7.1, 37.91], [0.25, 3.98, 38.1], [3.13, 2.02, 38.1], [0.2, 9.06, 37.89], [4.6, 7.93, 36.77], [1.72, 3.09, 36.61], [0.38, 1.36, 36.56], [3.25, 9.73, 36.71], [0.37, 6.43, 36.71], [3.26, 4.64, 36.56], [4.6, 2.93, 36.59], [1.71, 8.22, 36.64], [4.67, 5.7, 35.24], [1.76, 5.44, 35.2], [1.78, 0.32, 35.22], [4.64, 0.57, 35.19], [3.09, 2.13, 35.22], [0.2, 8.95, 35.2], [3.14, 7.22, 35.21], [0.23, 3.88, 35.22], [4.62, 2.87, 33.85], [1.73, 8.23, 33.85], [0.4, 6.43, 33.81], [3.28, 4.67, 33.81], [0.4, 1.35, 33.8], [3.28, 9.74, 33.8], [4.62, 7.94, 33.77], [1.73, 3.15, 33.76], [4.63, 0.61, 32.41], [1.74, 0.33, 32.4], [1.78, 5.4, 32.4], [4.66, 5.69, 32.4], [3.07, 7.2, 32.4], [0.18, 3.89, 32.4], [3.11, 2.14, 32.4], [0.22, 8.95, 32.4], [4.62, 7.94, 31.04], [1.73, 3.15, 31.04], [0.4, 1.35, 31.0], [3.28, 9.74, 31.01], [0.4, 6.43, 30.99], [3.28, 4.67, 30.99], [4.62, 2.86, 31.04], [1.73, 8.23, 30.93], [4.67, 5.7, 29.58], [1.76, 5.42, 29.62], [1.78, 0.33, 29.57], [4.65, 0.6, 29.62], [3.09, 2.13, 29.62], [0.19, 8.96, 29.61], [3.12, 7.21, 29.62], [0.21, 3.88, 29.62], [4.62, 2.92, 28.21], [1.71, 8.23, 28.16], [0.38, 6.45, 28.14], [3.27, 4.66, 28.26], [0.39, 1.37, 28.26], [3.28, 9.74, 28.15], [4.58, 7.92, 28.11], [1.73, 3.09, 28.2], [4.71, 0.63, 26.84], [1.67, 0.43, 26.9], [1.82, 5.4, 26.91], [4.53, 5.6, 26.89], [3.08, 7.11, 26.91], [0.23, 3.93, 26.85], [3.13, 2.1, 26.8], [0.17, 9.07, 26.93], [1.81, 3.18, 25.59], [0.4, 1.48, 25.56], [3.26, 4.59, 25.59], [4.68, 2.9, 25.62]], "relaxed_positions_A": [[2.29, 1.65, 6.8], [0.59, 3.42, 6.8], [4.4, 4.31, 7.72], [4.27, 0.81, 7.73], [1.44, 2.54, 7.63], [2.32, 3.41, 8.49], [0.58, 1.67, 8.5], [4.92, 4.21, 10.09], [3.74, 0.87, 10.09], [2.84, 3.27, 10.87], [0.04, 1.81, 10.88], [2.89, 0.0, 10.94], [2.04, 0.87, 11.81], [0.84, 4.21, 11.81], [5.17, 1.67, 13.24], [3.49, 3.41, 13.24], [1.44, 4.38, 14.1], [1.44, 0.7, 14.1], [4.33, 2.54, 14.1], [5.17, 3.41, 14.96], [3.49, 1.67, 14.96], [2.04, 4.21, 16.4], [0.84, 0.87, 16.4], [5.77, 3.24, 17.26], [2.89, 1.84, 17.26], [5.77, 0.0, 17.26], [4.93, 0.87, 18.11], [3.73, 4.21, 18.11], [2.15, 1.57, 19.55], [0.61, 3.49, 19.56], [4.31, 4.49, 20.5], [4.26, 0.72, 20.47], [1.4, 2.54, 20.38], [2.36, 3.33, 21.21], [0.47, 1.78, 21.27], [4.66, 5.36, 22.94], [4.24, 0.33, 22.95], [3.21, 2.67, 23.21], [0.79, 1.06, 23.42], [3.57, 9.46, 23.77], [3.34, 9.97, 25.19], [0.34, 3.83, 24.06], [5.18, 6.73, 6.8], [3.48, 8.5, 6.8], [1.52, 9.39, 7.72], [1.38, 5.89, 7.73], [4.33, 7.62, 7.63], [5.21, 8.48, 8.49], [3.46, 6.75, 8.5], [2.03, 9.29, 10.09], [0.85, 5.94, 10.09], [5.73, 8.35, 10.87], [2.93, 6.89, 10.88], [5.77, 5.08, 10.94], [4.93, 5.95, 11.81], [3.73, 9.29, 11.81], [2.29, 6.75, 13.24], [0.6, 8.48, 13.24], [4.33, 9.46, 14.1], [4.33, 5.78, 14.1], [1.44, 7.62, 14.1], [2.29, 8.48, 14.96], [0.6, 6.75, 14.96], [4.93, 9.29, 16.4], [3.73, 5.95, 16.4], [2.89, 8.31, 17.26], [5.77, 6.92, 17.26], [2.89, 5.08, 17.26], [2.04, 5.95, 18.11], [0.84, 9.29, 18.11], [5.06, 6.62, 19.53], [3.74, 8.68, 19.45], [1.62, 9.27, 20.48], [1.45, 5.92, 20.46], [4.4, 7.68, 20.37], [5.41, 8.37, 21.18], [3.36, 7.07, 21.21], [2.23, 9.16, 23.19], [1.27, 5.76, 22.9], [0.79, 8.45, 24.86], [2.97, 6.52, 24.36], [0.13, 5.29, 23.67], [0.09, 6.05, 25.0], [4.39, 8.26, 23.86], [4.7, 2.83, 39.15], [3.25, 4.51, 39.26], [0.35, 1.43, 39.25], [1.82, 3.13, 39.14], [4.73, 0.57, 37.85], [1.6, 0.43, 37.87], [1.85, 5.4, 37.87], [4.51, 5.52, 37.87], [3.1, 7.08, 37.88], [0.24, 3.95, 38.07], [3.11, 2.0, 38.07], [0.19, 9.03, 37.87], [4.59, 7.91, 36.75], [1.71, 3.06, 36.59], [0.37, 1.34, 36.54], [3.24, 9.7, 36.69], [0.36, 6.41, 36.69], [3.25, 4.62, 36.54], [4.59, 2.9, 36.56], [1.7, 8.2, 36.62], [4.66, 5.68, 35.21], [1.75, 5.42, 35.18], [1.77, 0.3, 35.2], [4.63, 0.55, 35.17], [3.08, 2.11, 35.19], [0.19, 8.93, 35.17], [3.12, 7.2, 35.18], [0.22, 3.86, 35.2], [4.61, 2.84, 33.83], [1.72, 8.21, 33.82], [0.38, 6.4, 33.79], [3.27, 4.64, 33.79], [0.39, 1.33, 33.78], [3.27, 9.72, 33.78], [4.61, 7.92, 33.74], [1.72, 3.13, 33.74], [4.62, 0.59, 32.38], [1.73, 0.3, 32.38], [1.77, 5.38, 32.38], [4.65, 5.67, 32.38], [3.06, 7.18, 32.38], [0.17, 3.87, 32.38], [3.1, 2.12, 32.38], [0.21, 8.93, 32.38], [4.61, 7.92, 31.02], [1.72, 3.13, 31.02], [0.38, 1.33, 30.98], [3.27, 9.72, 30.98], [0.39, 6.4, 30.97], [3.27, 4.64, 30.97], [4.61, 2.84, 30.97], [1.73, 8.18, 30.88], [4.61, 5.66, 29.54], [1.7, 5.41, 29.58], [1.74, 0.32, 29.52], [4.61, 0.57, 29.56], [3.06, 2.11, 29.58], [0.18, 8.94, 29.56], [3.14, 7.2, 29.56], [0.21, 3.85, 29.58], [4.66, 2.93, 28.2], [1.71, 8.19, 28.18], [0.38, 6.43, 28.1], [3.23, 4.66, 28.2], [0.34, 1.32, 28.18], [3.27, 9.7, 28.09], [4.59, 7.9, 28.07], [1.76, 3.02, 28.15], [4.67, 0.6, 26.82], [1.67, 0.42, 26.9], [1.78, 5.33, 26.87], [4.54, 5.57, 26.9], [3.1, 7.1, 26.86], [0.2, 3.91, 26.79], [3.12, 2.07, 26.73], [0.21, 9.03, 26.87], [1.8, 3.1, 25.56], [0.35, 1.45, 25.5], [3.22, 4.54, 25.55], [4.65, 2.85, 25.56]], "largest_force_eV_per_A": 0.073}, "notes_on_the_results": {"warnings": ["The slab of Ag₂SO₄ carries a field, by which its levels are put 0.12 eV higher at the interface than in its middle. The values are less sure for that.", "The joined cell has rearranged, moving an atom of O in Ag₂SO₄ by 1.8 Å, and another search could end elsewhere."]}, "run_times": ["structure search with the learned potential PET-MAD and D3 (164 atoms): 698 s on 16 vCPUs (Intel Xeon).", "r²SCAN+rVV10 potentials and edges of a bulk crystal in our DFT code (14 atoms): 7 s on 16 vCPUs (AMD EPYC).", "HSE06 band edges of a bulk crystal in our DFT code (14 atoms): 24 s on 16 vCPUs (AMD EPYC).", "r²SCAN+rVV10 relaxation of a slab in our DFT code, 7 runs (80 to 164 atoms): 100 to 1,145 s each on 16 vCPUs (AMD EPYC, Intel Xeon).", "r²SCAN+rVV10 single point of a slab in our DFT code, 3 runs (164 atoms): 299 to 340 s each on 60 vCPUs (Intel Xeon).", "r²SCAN+rVV10 single point of a slab in our DFT code, 4 runs (80 to 84 atoms): 61 to 101 s each on 16 vCPUs (AMD EPYC, Intel Xeon)."]}